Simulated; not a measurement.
{"property": "local vibrational modes of a defect", "host": "rock-salt MgO", "formula": "MgO", "defect": "Ti on a site of Mg paired with an interstitial H", "symbol": "Ti_Mg–H_i", "charge": "-1", "space_group_of_the_host": "Fm-3m", "series": ["Local modes of an interstitial H paired with another defect, in rock-salt MgO", "Local modes of Ti_Mg–H_i in rock-salt MgO, by charge", "Local modes of Ti_Mg–H_i(-1) across hosts"], "method": "Every value is calculated by DFT, and not measured, in the plane-wave PAW program VASP 6.6.1, and is in the meta-GGA r²SCAN unless it's under another method's name. The cell has 78 sites, on the lattice of r²SCAN in our DFT code, with one mean-value k-point, a cutoff of 500 eV and the PAW files H_GW, Mg, O_GW_new and Ti_sv_GW. Its charge has a uniform background, and its forces no correction for that. Each run began with a rough one in PBEsol, from neutral atoms, whose mismatch in charge can set off a BRMIX warning there. The form and spin that it starts from were the lowest at this charge in HSE06, in a search of many sites, shapes and spins in our DFT code, on an earlier build, in which this charge is stable for some Fermi levels. That leaves out states whose carrier spreads into the host's bands. Such a search misses a lower form in about 4% of cases. r²SCAN relaxed that start, and moved the light atom (H#1) by ±0.02 Å along three axes. The other force constants began as the perfect supercell's in r²SCAN, with guessed springs for new bonds. Those that a local mode needs were then calculated, by further moves along it, until at least 95% of it lay along calculated moves. That analysis is by our own code. To compare methods, the screened hybrid HSE06 and the GGAs PBEsol and RPBE were each set to relax the defect in that cell, and to move it there along the highest of those modes, up to three (only the highest of a degenerate set), allowing for a small change in their shape. All keep that one lattice. Each method's own would change its values. There is no dispersion term, spin–orbit coupling, temperature or zero-point expansion of the lattice.", "lab_check": "For modes of H, r²SCAN passed a check against 43 measured lines, mostly stretches, in Si, Ge, III–V and II–VI compounds and oxides. Taking the anharmonic fundamental where one is given, it was 3.3% off on average and 12% at worst, and its changes between defects in one host were 15% off, with the right sign in all 61 that were over 3%. Ten of those stretches have only a harmonic value, which was 5% too high on average. With the same anharmonic shifts, HSE06 was about 4% off (mostly too high), PBEsol 6% (mostly too low) and RPBE 3%. Over both H and heavier atoms, 45 isotope shifts were 4.6% off. Most of the measured lines were read in abstracts, reviews and tables, and no mode in a gap of the host's bands was among them.", "known_error": "In 95 defects in oxides, nitrides and other crystals with wide gaps, a cell of about twice this size changed local modes by 0.5% on average and 2.6% at most, but for one that relaxed otherwise. A 2×2×2 k-mesh changed those of about 120 defects by 0.2% on average and 3% at most. Harder PAW files at 950 eV changed 115 defects' modes by 0.5% on average and 7% at most. Moving every atom changed three defects' by at most 0.2%. A mode near a band's edge can count as local in one cell and not in another, and one can be missed if it's weakly localised, above all in a gap, or if it lies mostly on a displaced neighbour. Under 1,000 cm⁻¹ HSE06's values, which come from its forces, are now and then rough. ", "definitions": "A local mode here lies outside the perfect crystal's phonon bands (over 1% above their top, or in a gap and 2.5% clear of them), and has at least 30% of its kinetic energy on the light atoms and their neighbours. The defect's other atoms may have modes of their own, which are given apart, and only where they were calculated and lie over 2% above the bands. The point group is that of the atoms within about 3 Å of the defect, to 0.05 Å. Modes that it makes degenerate are given as one, at their mean, since the cell's shape and its k-points can split them, and can lower the point group too. Wavenumbers are harmonic unless they're called anharmonic, and are for each element's commonest isotope. Whether a mode shows in infrared absorption or Raman scattering isn't calculated. A light atom's force constants and own wavenumbers are with every other atom held, along its three principal axes, and aren't lines of a spectrum. Its quartiles are those of the wavenumbers among which its kinetic energy along that axis is shared once all atoms move. Inside the host's bands these are rough, since they rest mostly on the perfect crystal's force constants, and are no sharp lines. A small v is a vacancy.", "notes": ["In the run with a net spin of 0 μB the energy stopped changing before the density was self-consistent, so that energy is rough."], "structure_in_r²SCAN": {"shape": "One H lies between the sites, with 1 Ti at 1.67 Å, 3 Mg at 1.79 Å and 4 O at 2.05 to 2.09 Å. One Ti lies on a 6-fold site of Mg, with 1 H at 1.67 Å, 6 O at 2.22 to 2.24 Å and 3 Mg at 2.84 Å. Those two atoms are 1.67 Å apart.", "point_group": "C3v", "atoms_Å": {"H#1": "0.000 0.000 0.000", "Ti#2": "0.967 0.966 -0.967", "Mg#3": "1.024 -1.041 1.041", "Mg#4": "-1.041 -1.039 -1.027", "Mg#5": "-1.039 1.028 1.041", "O#6": "-1.183 -1.185 1.185", "O#7": "1.182 -1.256 -1.184", "O#8": "1.181 1.185 1.256", "O#9": "-1.257 1.183 -1.182"}, "largest_force_left_eV/Å": 0.003}, "electrons_in_r²SCAN": {"net_spin_μB": 2, "moments_in_the_atoms'_spheres_μB": {"Ti#2": 1.44}, "least_gap_within_one_spin_at_the_k_point_eV": 1.5, "energies_of_other_net_spins_above_it_unrelaxed_eV": {"0 μB, with every electron paired (opposed spins weren't tried, and may lie lower)": 1.45, "4 μB": 4.34}}, "top_of_the_host's_phonon_bands_in_r²SCAN": "703 cm⁻¹, from the force constants of a perfect cell of 160 sites. Those lack the long-range field of the longest longitudinal optical waves, which may lie higher, or in a gap. Without that field a gap among the optical bands can also close, and a mode in it then isn't listed.", "local_modes": [{"r²SCAN_wavenumber_cm⁻¹": 1978, "degeneracy": 1, "lies": "182% above the host's phonon bands", "shares_of_its_kinetic_energy": {"H#1": 0.98}, "moves_for_a_longest_of_1": {"H#1": "0.57 0.58 -0.58"}, "changes_of_bonds_with_those_moves": {"H#1–Ti#2": -1.01, "H#1–Mg#3": 0.35, "H#1–Mg#4": 0.34, "H#1–Mg#5": 0.34, "H#1–O#6": 1.02, "H#1–O#8": -0.3, "H#1–O#9": -0.32, "H#1–O#7": -0.31}, "direction_of_H#1's_move": "1° from a ⟨111⟩ direction", "isotopes_in_r²SCAN": [{"change": "D in place of H at H#1", "wavenumber_cm⁻¹": 1413, "shift_cm⁻¹": -565.2, "ratio_of_H's_to_D's": 1.4}], "by_method_cm⁻¹": {"r²SCAN": 1978, "HSE06": 1959, "PBEsol": 1958, "RPBE": 1973}, "methods'_range_as_%_of_their_mean": 1.0}, {"r²SCAN_wavenumber_cm⁻¹": 1621, "degeneracy": 2, "split_in_this_cell_into_cm⁻¹": [1622, 1620], "lies": "131% above the host's phonon bands", "shares_of_its_kinetic_energy": {"H#1": 0.97}, "isotopes_in_r²SCAN": [{"change": "D in place of H at H#1", "wavenumber_cm⁻¹": 1165, "shift_cm⁻¹": -455.3, "ratio_of_H's_to_D's": 1.391}], "by_method_cm⁻¹": {"r²SCAN": 1622, "HSE06": 1622, "PBEsol": 1568, "RPBE": 1595}, "methods'_range_as_%_of_their_mean": 3.4}], "light_atoms_in_r²SCAN": [{"atom": "H#1", "neighbours_Å": {"Ti#2": 1.674, "Mg#3": 1.793, "Mg#4": 1.794, "Mg#5": 1.795, "O#6": 2.051, "O#8": 2.092, "O#9": 2.092, "O#7": 2.092}, "principal_axes": [{"axis": "-0.57 -0.58 0.58", "force_constant_eV/Å²": 14.2, "own_wavenumber_cm⁻¹": 1960, "quartiles_cm⁻¹": [1980, 1980, 1980]}, {"axis": "0.42 0.40 0.81", "force_constant_eV/Å²": 9.45, "own_wavenumber_cm⁻¹": 1597, "quartiles_cm⁻¹": [1620, 1620, 1620]}, {"axis": "-0.71 0.71 0.02", "force_constant_eV/Å²": 9.44, "own_wavenumber_cm⁻¹": 1596, "quartiles_cm⁻¹": [1620, 1620, 1620]}], "harmonic_zero_point_energy_saved_by_D_meV": 92}], "bonds_by_method_Å": {"H#1–Ti#2": {"r²SCAN": 1.674, "HSE06": 1.689, "PBEsol": 1.663, "RPBE": 1.665}}, "host_crystal": {"primitive_cell_Å": ["2.1019 -2.1019 0.0000", "-2.1019 0.0000 -2.1019", "2.1019 2.1019 0.0000"], "supercell_matrices": {"78 sites": [[-1, 3, 1], [1, 3, 4], [4, 3, 2]]}}, "run_times": ["r²SCAN relaxation, force constants and local modes, in VASP, in the small cell (79 atoms): 1,514 s on 16 vCPUs (AMD EPYC).", "HSE06 relaxation and displacements, in VASP, in the small cell (79 atoms): 3,865 s on 32 vCPUs (Intel Xeon).", "PBEsol relaxation and displacements, in VASP, in the small cell (79 atoms): 393 s on 16 vCPUs (AMD EPYC).", "RPBE relaxation and displacements, in VASP, in the small cell (79 atoms): 411 s on 16 vCPUs (Intel Xeon).", "r²SCAN single point at another spin, in VASP, in the small cell, 2 runs (79 atoms): 130 to 221 s each on 16 vCPUs (Intel Xeon)."]}